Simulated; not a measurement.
{"material": "R3m Sb₂TeSe₂(0001) on P2₁ HfZrO₄(001) [ferroelectric hafnia (100)]", "family": "junctions of semiconductors and insulators", "design": {"substrate": "HfZrO4 P2_1", "film": "Sb2TeSe2", "fit": 1}, "method": "One abrupt interface between two stoichiometric slabs in vacuum, at 0 K, with the film strained to the substrate. Indices are on the axes of each space group's standard setting. Each crystal was relaxed beforehand in r²SCAN+rVV10 in VASP. The learned potential PET-MAD ranked its faces and endings, and with D3 chose the arrangement, and but for magnetic metals and some other magnets set the film's thinning and inner displacements and each slab's far face, which DFT holds as they are. r²SCAN+rVV10 in our DFT code (PAW, 480 eV, dipole correction) relaxed up to 6 Å on each side of the interface, and the same atoms of each slab alone, for up to three pairs of endings. The values are those of the pair with the highest work of separation less the cost of its two cuts, which is the potential's less what the bare slabs gain in DFT. Band edges are those of the unstrained bulk crystals in HSE06, plus any spin–orbit shift, lined up by the atoms' potentials in each slab's middle, and followed to the interface along any field there. The spin–orbit shifts of Sb₂TeSe₂ are HSE06's own, on that build. They're how far the whole zone's edges move, against the mean potential, when the coupling is turned on. The spin–orbit shifts of HfZrO₄ are from r²SCAN in VASP.", "check_against_measurements": {"summary": "The valence offsets were compared with published measurements on 103 pairs, whatever face was measured, and the conduction offsets on 40, many of them derived from measured gaps. They were 0.91 and 0.93 eV off (root mean square). Half of the valence offsets were within 0.38 eV, but 19 missed by over 1 eV, and the worst by 3.9 eV. Sorted afterwards, those with a face that is said to be made neutral by a partly filled plane, or with a warning of a field, did no better than predicting no change, and those with a gap of over 6 eV were about 1.2 eV off. The work and the dipole are unchecked. About a fifth of the library was added after this comparison: most of its magnets, ordered alloys and semimetals, every crystal of over 24 atoms, and those with Pr, Nd or a noble gas.", "properties": {"valence offset": {"bar": "missed, with a mean error in a change of 0.92 eV, against a bar of 0.35 and 1.76 for predicting no change", "least_change_taken_as_resolved": "0.95 eV"}, "conduction offset": {"bar": "missed, with a mean error in a change of 0.70 eV, against a bar of 0.35 and 1.42 for predicting no change", "least_change_taken_as_resolved": "0.95 eV"}}}, "known_limit": "Our DFT code often warns that a k-mesh, which is shifted off Γ, lacks the crystal's symmetry. For 107 bulk crystals with that warning, the HSE06 gaps were within 0.1 eV of VASP's. Its effect on the slabs is untested.", "warnings": ["Under this face, HfZrO₄'s ordered cell has planes with unlike shares of Hf and Zr, where a random alloy's are alike. So its bare levels and the values belong to this ordering and ending, and needn't be the alloy's.", "HfZrO₄ is a small ordered cell, which stands for a crystal whose mixed atoms are usually disordered. Its gap and band edges may differ from a random one's by a few tenths of an eV.", "Nothing tests how far the two crystals would react in time, or whether this interface could be grown. Other faces, endings or oxygen contents can give very different values."], "caution": "Some of these results are doubtful; see the notes after them.", "substrate": {"formula": "HfZrO4", "space_group": "P2_1", "lattice_lengths_A": [5.039, 5.06, 5.247], "face": "(001)", "cells_in_the_ending": 1, "outer_planes_before_relaxing": "O, O at 0.5 Å, Zr at 1.1 Å, Zr at 1.4 Å (the cut goes through a plane of O₂, and leaves it partly filled, with O)", "on_the_relaxed_bare_face": "each element's outermost atom lies at a depth of 0.0 Å for O, 1.0 Å for Zr and 3.5 Å for Hf", "hse06_gap_eV": 5.7, "r2scan_rvv10_gap_without_spin_orbit_coupling_eV": 4.6, "spin_orbit_coupling_included": true, "bare_ionisation_energy_eV": 8.57, "bare_electron_affinity_eV": 2.87}, "film": {"formula": "Sb2TeSe2", "space_group": "R3m", "lattice_lengths_A": [4.113, 4.113, 29.757], "face": "(0001)", "cells_in_the_ending": 1, "outer_planes_before_relaxing": "Te, Sb at 1.8 Å", "on_the_relaxed_bare_face": "each element's outermost atom lies at a depth of 0.0 Å for Te, 1.7 Å for Sb and 3.5 Å for Se", "note": "The lattice lengths are the unstrained crystal's, and the bare levels the strained film's.", "hse06_gap_eV": 0.33, "r2scan_rvv10_gap_without_spin_orbit_coupling_eV": 0.57, "spin_orbit_coupling_included": true, "bare_ionisation_energy_eV": 4.98, "bare_electron_affinity_eV": 4.65}, "fit": "5 cells of Sb₂TeSe₂(0001) on 3 of HfZrO₄(001), with [10-10] along [110], in 76.5 Å² and 219 atoms; the film is strained by +4.2% and +0.2% in the plane and −2.1% along its normal", "values": {"valence_offset_eV": 3.19, "conduction_offset_eV": -2.18, "work_of_separation_J_per_m2": 0.33, "shortest_distance_across_A": 3.22, "interface_dipole_eV": -0.4, "alignment": "straddling (type I), with the lower conduction edge in Sb₂TeSe₂ and the higher valence edge in Sb₂TeSe₂"}, "standard_errors": {"valence_offset_eV": 0.18, "conduction_offset_eV": 0.18, "interface_dipole_eV": 0.11, "shortest_distance_across_A": 0.02}, "definitions": {"valence_offset_eV": "The film's valence edge less the substrate's.", "conduction_offset_eV": "The film's conduction edge less the substrate's.", "work_of_separation_J_per_m2": "The energy to part the interface into two relaxed slabs, with the film still strained.", "shortest_distance_across_A": "The shortest distance between an atom of the substrate and one of the film.", "interface_dipole_eV": "How far joining raises the film's levels against the substrate's, from where a common vacuum level puts them.", "standard_errors": "Rough allowances for tied endings, a field in a slab, charge in r²SCAN's bands or a semimetal's gap on the k-mesh. They aren't statistical, and leave out the method's own error."}, "search": ["the learned potential PET-MAD, with D3's dispersion, relaxed 32 placings of 2 pairs of endings, and has a work of separation of 0.36 J/m² for this one", "HfZrO₄ ends, before relaxing and in one cell of its face, in O, O at 0.5 Å, Zr at 1.1 Å, Zr at 1.4 Å (the cut goes through a plane of O₂, and leaves it partly filled, with O)", "Sb₂TeSe₂ ends, before relaxing and in one cell of its face, in Te, Sb at 1.8 Å", "HfZrO₄'s indices are on its ordered cell's axes, and its (001) is the (100) face of its parent ferroelectric hafnia"], "other_endings": ["in the same DFT with HfZrO₄ ending in O, O at 0.5 Å, Hf at 1.0 Å, Hf at 1.4 Å (the cut goes through a plane of O₂, and leaves it partly filled, with O), which ranks 0.00 J/m² behind: valence offset +3.49 eV, conduction offset −1.88 eV, dipole −0.27 eV and work of separation 0.34 J/m², with a bare ionisation energy of 8.75 eV for HfZrO₄ and Te–O nearest across (its joined cell's furthest atom, of O, moved 0.56 Å; less sure, for a field in a slab and states deep in a bare slab's gap)", "another pair of endings ties with the first, in this ranking or in the potential's alone, so its values could have come first"], "bonding": "shortest distance across 3.22 Å (Te–O, the film's atom first); contacts within 1.17 times their covalent radii and 0.7 Å of both atoms' shortest: Te–Zr 1.3 per nm² at 3.51 Å", "structure": {"cell_A": [[5.039, 5.06, 0.0], [-10.079, 5.06, 0.0], [0.0, 0.0, 64.0]], "symbols": "O O Hf Hf O O O O Zr Zr O O O O Hf Hf O O O O Zr Zr O O O O Hf Hf O O O O Zr Zr O O O O Hf Hf O O O O Zr Zr O O O O Hf Hf O O O O Zr Zr O O O O Hf Hf O O O O Zr Zr O O O O Hf Hf O O O O Zr Zr O O O O Hf Hf O O O O Zr Zr O O O O Hf Hf O O O O Zr Zr O O O O Hf Hf O O O O Zr Zr O O O O Hf Hf O O O O Zr Zr O O O O Hf Hf O O O O Zr Zr O O Se Sb Se Sb Te Se Sb Se Sb Te Se Sb Se Sb Te Se Sb Se Sb Te Se Sb Se Sb Te Se Sb Se Sb Te Se Sb Se Sb Te Se Sb Se Sb Te Se Sb Se Sb Te Se Sb Se Sb Te Se Sb Se Sb Te Se Sb Se Sb Te Se Sb Se Sb Te Se Sb Se Sb Te Se Sb Se Sb Te", "substrate_atoms": 144, "positions_from_the_learned_potential_A": [[0.01, 6.28, 7.36], [-7.59, 3.9, 7.55], [-3.83, 7.56, 8.28], [-6.27, 5.09, 8.47], [-2.33, 6.63, 9.15], [-4.94, 8.83, 9.39], [-4.94, 6.31, 9.94], [-7.3, 4.21, 10.28], [-1.21, 7.57, 10.9], [-8.89, 5.07, 11.19], [-2.87, 6.83, 11.78], [-5.22, 3.79, 12.21], [-0.2, 6.32, 12.51], [-7.91, 4.34, 12.99], [-3.88, 7.58, 13.51], [-6.21, 5.05, 13.85], [-2.18, 6.87, 14.37], [-4.84, 8.84, 14.9], [-4.85, 6.31, 15.07], [-7.18, 4.36, 15.61], [-1.18, 7.57, 16.14], [-8.9, 5.04, 16.47], [-2.9, 6.89, 17.0], [-5.24, 3.78, 17.54], [-0.21, 6.31, 17.71], [-7.91, 4.34, 18.24], [-3.88, 7.58, 18.76], [-6.21, 5.05, 19.1], [-2.18, 6.87, 19.62], [-4.84, 8.84, 20.14], [-4.85, 6.31, 20.31], [-7.18, 4.36, 20.86], [-1.18, 7.57, 21.39], [-8.9, 5.04, 21.72], [-2.9, 6.89, 22.25], [-5.22, 3.79, 22.75], [-0.19, 6.32, 23.06], [-7.87, 4.27, 23.47], [-3.86, 7.6, 24.03], [-6.24, 5.04, 24.34], [-2.3, 6.72, 24.97], [-4.91, 8.83, 25.31], [-4.96, 6.29, 25.8], [-7.33, 4.14, 26.1], [-1.21, 7.63, 26.76], [-8.9, 4.99, 26.97], [-2.55, 6.47, 27.72], [-4.99, 3.76, 27.9], [-5.03, 6.28, 7.36], [2.49, 3.9, 7.55], [1.21, 2.5, 8.28], [3.81, 5.09, 8.47], [-7.37, 6.63, 9.15], [0.1, 3.77, 9.39], [0.1, 1.25, 9.94], [2.78, 4.21, 10.28], [-6.25, 7.57, 10.9], [1.19, 5.07, 11.19], [-7.91, 6.83, 11.78], [-5.22, 8.85, 12.21], [-5.24, 6.32, 12.51], [2.17, 4.34, 12.99], [1.16, 2.52, 13.51], [3.87, 5.05, 13.85], [-7.22, 6.87, 14.37], [0.2, 3.78, 14.9], [0.19, 1.25, 15.07], [2.89, 4.36, 15.61], [-6.22, 7.57, 16.14], [1.18, 5.04, 16.47], [-7.94, 6.89, 17.0], [-5.24, 8.84, 17.54], [-5.25, 6.31, 17.71], [2.17, 4.34, 18.24], [1.16, 2.52, 18.76], [3.87, 5.05, 19.1], [-7.22, 6.87, 19.62], [0.2, 3.78, 20.14], [0.19, 1.25, 20.31], [2.9, 4.36, 20.86], [-6.22, 7.57, 21.39], [1.18, 5.04, 21.72], [-7.94, 6.89, 22.25], [-5.22, 8.85, 22.75], [-5.23, 6.32, 23.06], [2.21, 4.28, 23.47], [1.19, 2.55, 24.02], [3.85, 5.05, 24.36], [-7.35, 6.71, 24.95], [0.11, 3.76, 25.31], [0.07, 1.21, 25.86], [2.74, 4.13, 26.08], [-6.3, 7.59, 26.74], [1.19, 5.0, 26.94], [-7.62, 6.45, 27.72], [-5.05, 8.73, 27.9], [0.01, 1.22, 7.36], [-2.55, 3.9, 7.55], [-3.83, 2.5, 8.28], [-1.23, 5.09, 8.47], [-2.33, 1.57, 9.15], [-4.94, 3.77, 9.39], [0.1, 6.31, 9.94], [-2.26, 4.21, 10.28], [-1.21, 2.51, 10.9], [-3.85, 5.07, 11.19], [-2.87, 1.77, 11.78], [-0.18, 3.79, 12.21], [-0.2, 1.26, 12.51], [-2.87, 4.34, 12.99], [-3.88, 2.52, 13.51], [-1.17, 5.05, 13.85], [-2.18, 1.8, 14.37], [-4.84, 3.78, 14.9], [0.19, 6.31, 15.07], [-2.15, 4.36, 15.61], [-1.18, 2.51, 16.14], [-3.86, 5.04, 16.47], [-2.9, 1.83, 17.0], [-0.2, 3.78, 17.54], [-0.21, 1.25, 17.71], [-2.87, 4.34, 18.24], [-3.88, 2.52, 18.76], [-1.17, 5.05, 19.1], [-2.18, 1.8, 19.62], [-4.84, 3.78, 20.14], [0.19, 6.31, 20.31], [-2.14, 4.36, 20.86], [-1.18, 2.51, 21.39], [-3.86, 5.04, 21.72], [-2.9, 1.83, 22.25], [-0.18, 3.79, 22.75], [-0.19, 1.26, 23.07], [-2.83, 4.28, 23.47], [-3.85, 2.55, 24.02], [-1.19, 5.05, 24.35], [-2.3, 1.66, 24.96], [-4.93, 3.76, 25.3], [0.09, 6.28, 25.82], [-2.29, 4.14, 26.09], [-1.26, 2.54, 26.76], [-3.82, 5.06, 26.93], [-2.59, 1.37, 27.72], [-0.0, 3.72, 27.91], [-7.31, 6.69, 56.64], [-6.62, 4.33, 55.2], [-4.92, 6.05, 53.4], [-7.25, 6.76, 51.59], [-5.55, 8.46, 49.86], [-4.92, 6.05, 46.92], [-7.26, 6.73, 45.46], [-5.57, 8.44, 43.69], [-4.9, 6.08, 41.89], [-7.23, 6.78, 40.16], [-5.59, 8.41, 37.22], [-4.91, 6.05, 35.75], [-7.23, 6.77, 33.98], [-2.49, 5.48, 32.17], [-4.83, 6.17, 30.45], [-4.28, 3.65, 56.64], [1.44, 6.35, 55.2], [-1.9, 3.01, 53.4], [-4.22, 3.72, 51.59], [-2.53, 5.43, 49.86], [-1.89, 3.02, 46.92], [-4.24, 3.69, 45.46], [-2.55, 5.4, 43.69], [-1.87, 3.05, 41.89], [-4.21, 3.74, 40.16], [-2.56, 5.38, 37.22], [-1.89, 3.02, 35.75], [-4.23, 3.73, 34.0], [0.52, 2.47, 32.16], [-1.85, 3.15, 30.49], [-3.27, 7.7, 56.64], [-2.59, 5.34, 55.2], [-0.89, 7.06, 53.4], [-3.22, 7.77, 51.59], [-6.56, 4.41, 49.86], [-0.88, 7.07, 46.92], [-3.23, 7.74, 45.46], [-6.58, 4.39, 43.69], [-0.87, 7.09, 41.89], [-3.2, 7.79, 40.16], [-6.6, 4.37, 37.22], [-0.88, 7.07, 35.75], [-3.2, 7.8, 34.0], [1.55, 6.49, 32.17], [-0.78, 7.13, 30.49], [3.78, 5.68, 56.64], [-5.62, 8.38, 55.2], [-8.96, 5.04, 53.4], [-1.2, 0.68, 51.59], [0.5, 2.39, 49.86], [-8.95, 5.04, 46.92], [-1.22, 0.66, 45.46], [0.47, 2.36, 43.69], [-8.93, 5.07, 41.89], [-1.18, 0.7, 40.16], [0.46, 2.34, 37.22], [-8.94, 5.04, 35.75], [-1.17, 0.7, 33.99], [-6.49, 4.46, 32.16], [-8.86, 5.17, 30.49], [-0.25, 4.66, 56.64], [0.43, 2.31, 55.2], [2.13, 4.03, 53.4], [-0.19, 4.73, 51.59], [1.5, 6.44, 49.86], [2.14, 4.03, 46.92], [-0.21, 4.71, 45.46], [1.48, 6.41, 43.69], [2.16, 4.06, 41.89], [-0.18, 4.75, 40.16], [1.47, 6.39, 37.22], [2.14, 4.03, 35.75], [-0.19, 4.74, 34.0], [-5.51, 8.52, 32.14], [2.24, 4.15, 30.46]], "relaxed_positions_A": [[0.01, 6.28, 7.36], [-7.59, 3.9, 7.55], [-3.83, 7.56, 8.28], [-6.27, 5.09, 8.47], [-2.33, 6.63, 9.15], [-4.94, 8.83, 9.39], [-4.94, 6.31, 9.94], [-7.3, 4.21, 10.28], [-1.21, 7.57, 10.9], [-8.89, 5.07, 11.19], [-2.87, 6.83, 11.78], [-5.22, 3.79, 12.21], [-0.2, 6.32, 12.51], [-7.91, 4.34, 12.99], [-3.88, 7.58, 13.51], [-6.21, 5.05, 13.85], [-2.18, 6.87, 14.37], [-4.84, 8.84, 14.9], [-4.85, 6.31, 15.07], [-7.18, 4.36, 15.61], [-1.18, 7.57, 16.14], [-8.9, 5.04, 16.47], [-2.9, 6.89, 17.0], [-5.24, 3.78, 17.54], [-0.21, 6.31, 17.71], [-7.91, 4.34, 18.24], [-3.88, 7.58, 18.76], [-6.21, 5.05, 19.1], [-2.18, 6.87, 19.62], [-4.84, 8.84, 20.14], [-4.85, 6.31, 20.31], [-7.18, 4.36, 20.86], [-1.18, 7.57, 21.39], [-8.9, 5.04, 21.72], [-2.9, 6.89, 22.25], [-5.23, 3.79, 22.73], [-0.19, 6.31, 23.05], [-7.88, 4.28, 23.47], [-3.86, 7.6, 24.04], [-6.24, 5.04, 24.35], [-2.28, 6.74, 24.95], [-4.91, 8.84, 25.29], [-4.95, 6.29, 25.79], [-7.32, 4.15, 26.1], [-1.2, 7.64, 26.76], [-8.88, 5.01, 26.97], [-2.55, 6.49, 27.69], [-4.99, 3.76, 27.88], [-5.03, 6.28, 7.36], [2.49, 3.9, 7.55], [1.21, 2.5, 8.28], [3.81, 5.09, 8.47], [-7.37, 6.63, 9.15], [0.1, 3.77, 9.39], [0.1, 1.25, 9.94], [2.78, 4.21, 10.28], [-6.25, 7.57, 10.9], [1.19, 5.07, 11.19], [-7.91, 6.83, 11.78], [-5.22, 8.85, 12.21], [-5.24, 6.32, 12.51], [2.17, 4.34, 12.99], [1.16, 2.52, 13.51], [3.87, 5.05, 13.85], [-7.22, 6.87, 14.37], [0.2, 3.78, 14.9], [0.19, 1.25, 15.07], [2.89, 4.36, 15.61], [-6.22, 7.57, 16.14], [1.18, 5.04, 16.47], [-7.94, 6.89, 17.0], [-5.24, 8.84, 17.54], [-5.25, 6.31, 17.71], [2.17, 4.34, 18.24], [1.16, 2.52, 18.76], [3.87, 5.05, 19.1], [-7.22, 6.87, 19.62], [0.2, 3.78, 20.14], [0.19, 1.25, 20.31], [2.9, 4.36, 20.86], [-6.22, 7.57, 21.39], [1.18, 5.04, 21.72], [-7.94, 6.89, 22.25], [-5.23, 8.85, 22.74], [-5.23, 6.31, 23.05], [2.2, 4.29, 23.47], [1.18, 2.55, 24.03], [3.84, 5.05, 24.36], [-7.33, 6.73, 24.93], [0.12, 3.77, 25.29], [0.08, 1.22, 25.84], [2.75, 4.14, 26.07], [-6.28, 7.61, 26.75], [1.21, 5.02, 26.95], [-7.62, 6.48, 27.68], [-5.04, 8.75, 27.88], [0.01, 1.22, 7.36], [-2.55, 3.9, 7.55], [-3.83, 2.5, 8.28], [-1.23, 5.09, 8.47], [-2.33, 1.57, 9.15], [-4.94, 3.77, 9.39], [0.1, 6.31, 9.94], [-2.26, 4.21, 10.28], [-1.21, 2.51, 10.9], [-3.85, 5.07, 11.19], [-2.87, 1.77, 11.78], [-0.18, 3.79, 12.21], [-0.2, 1.26, 12.51], [-2.87, 4.34, 12.99], [-3.88, 2.52, 13.51], [-1.17, 5.05, 13.85], [-2.18, 1.8, 14.37], [-4.84, 3.78, 14.9], [0.19, 6.31, 15.07], [-2.15, 4.36, 15.61], [-1.18, 2.51, 16.14], [-3.86, 5.04, 16.47], [-2.9, 1.83, 17.0], [-0.2, 3.78, 17.54], [-0.21, 1.25, 17.71], [-2.87, 4.34, 18.24], [-3.88, 2.52, 18.76], [-1.17, 5.05, 19.1], [-2.18, 1.8, 19.62], [-4.84, 3.78, 20.14], [0.19, 6.31, 20.31], [-2.14, 4.36, 20.86], [-1.18, 2.51, 21.39], [-3.86, 5.04, 21.72], [-2.9, 1.83, 22.25], [-0.19, 3.79, 22.74], [-0.18, 1.25, 23.06], [-2.84, 4.29, 23.47], [-3.86, 2.54, 24.03], [-1.2, 5.05, 24.36], [-2.28, 1.68, 24.94], [-4.92, 3.77, 25.28], [0.1, 6.29, 25.81], [-2.29, 4.15, 26.08], [-1.24, 2.56, 26.76], [-3.81, 5.06, 26.95], [-2.57, 1.4, 27.69], [0.01, 3.74, 27.88], [-7.31, 6.69, 56.67], [-6.63, 4.33, 55.22], [-4.93, 6.05, 53.42], [-7.25, 6.76, 51.62], [-5.56, 8.47, 49.89], [-4.92, 6.06, 46.95], [-7.27, 6.73, 45.48], [-5.58, 8.44, 43.72], [-4.9, 6.08, 41.91], [-7.24, 6.78, 40.18], [-5.59, 8.42, 37.24], [-4.92, 6.06, 35.78], [-7.23, 6.77, 33.96], [-2.48, 5.47, 32.19], [-4.82, 6.17, 30.43], [-4.29, 3.65, 56.67], [1.44, 6.36, 55.22], [-1.9, 3.02, 53.42], [-4.23, 3.72, 51.62], [-2.53, 5.43, 49.89], [-1.9, 3.02, 46.95], [-4.24, 3.7, 45.48], [-2.55, 5.4, 43.72], [-1.88, 3.05, 41.91], [-4.21, 3.74, 40.18], [-2.57, 5.38, 37.24], [-1.89, 3.02, 35.78], [-4.23, 3.74, 33.99], [0.54, 2.46, 32.2], [-1.84, 3.15, 30.48], [-3.28, 7.7, 56.67], [-2.6, 5.35, 55.22], [-0.9, 7.07, 53.42], [-3.22, 7.77, 51.62], [-6.56, 4.42, 49.89], [-0.89, 7.07, 46.95], [-3.24, 7.74, 45.48], [-6.58, 4.39, 43.72], [-0.87, 7.1, 41.91], [-3.2, 7.79, 40.18], [-6.6, 4.37, 37.24], [-0.88, 7.07, 35.78], [-3.2, 7.82, 33.98], [1.55, 6.49, 32.19], [-0.77, 7.12, 30.48], [3.78, 5.68, 56.67], [-5.62, 8.38, 55.22], [-8.96, 5.04, 53.42], [-1.2, 0.69, 51.62], [0.49, 2.39, 49.89], [-8.95, 5.04, 46.95], [-1.22, 0.66, 45.48], [0.47, 2.37, 43.72], [-8.93, 5.07, 41.91], [-1.19, 0.71, 40.18], [0.46, 2.35, 37.24], [-8.95, 5.05, 35.78], [-1.15, 0.7, 33.98], [-6.49, 4.47, 32.21], [-8.85, 5.18, 30.48], [-0.25, 4.67, 56.67], [0.43, 2.31, 55.22], [2.13, 4.03, 53.42], [-0.2, 4.74, 51.62], [1.5, 6.44, 49.89], [2.14, 4.03, 46.95], [-0.21, 4.71, 45.48], [1.48, 6.41, 43.72], [2.16, 4.06, 41.91], [-0.18, 4.75, 40.18], [1.46, 6.39, 37.24], [2.14, 4.03, 35.78], [-0.19, 4.75, 33.99], [-5.5, 8.52, 32.16], [2.24, 4.15, 30.44]], "largest_force_eV_per_A": 0.047}, "notes_on_the_results": {"warnings": ["HfZrO₄'s bare levels, and so the dipole, are those of its partly filled plane, and may be far from a real surface's. So may the line-up, where the crystals hardly bond.", "The slab of Sb₂TeSe₂ carries a field, by which its levels are put 0.61 eV lower at the interface than in its middle. The values are less sure for that.", "Alone, the slab of Sb₂TeSe₂ has states deep in its gap, as a face that isn't fully reconstructed does. Its bare levels, the dipole and the work may therefore be far from a real surface's, and so may the line-up where the crystals hardly bond.", "Spin–orbit coupling may close or invert Sb₂TeSe₂'s gap, so its edges may be out by a few tenths of an eV.", "The comparison with measurements had no search of the whole zone, and took every spin–orbit shift from r²SCAN, so it doesn't test how the edges of Sb₂TeSe₂ are found here."]}, "run_times": ["structure search with the learned potential PET-MAD and D3 (219 atoms): 427 s on 16 vCPUs (AMD EPYC).", "r²SCAN+rVV10 potentials and edges of a bulk crystal in our DFT code, 2 runs (5 to 12 atoms): 6 to 9 s each on 16 vCPUs (AMD EPYC).", "HSE06 band edges of a bulk crystal in our DFT code, 2 runs (5 to 12 atoms): 15 to 21 s each on 16 vCPUs (Intel Xeon).", "r²SCAN+rVV10 relaxation of a slab in our DFT code, 5 runs (75 to 219 atoms): 157 to 3,596 s each on 16 vCPUs (AMD EPYC).", "r²SCAN+rVV10 single point of a slab in our DFT code, 5 runs (75 to 219 atoms): 70 to 1,259 s each on 16 vCPUs (AMD EPYC, Intel Xeon).", "HSE06 band edges of HfZrO₄, at listed points and over the zone, in our DFT code (12 atoms): 19 s on 16 vCPUs (AMD EPYC).", "HSE06 band edges of Sb₂TeSe₂, at listed points and over the zone, in our DFT code (5 atoms): 22 s on 16 vCPUs (Intel Xeon).", "HSE06 band edges of Sb₂TeSe₂ over the zone, without and with spin–orbit coupling, each started from r²SCAN, in our DFT code (5 atoms): 251 s on 16 vCPUs (Intel Xeon)."]}